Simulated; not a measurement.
{"property": "segregation of a dopant, solute or vacancy to a planar fault", "host": "ZnO", "host_structure": "wurtzite", "fault": "prismatic stacking fault on (1 1 -2 0), with a shift of 1/2[1 -1 0 1]", "guest": "Be on a site of Zn, neutral", "series": ["Guests on sites of Zn at the prismatic stacking fault on (1 1 -2 0), with a shift of 1/2[1 -1 0 1] in wurtzite ZnO"], "definition": "A segregation energy is that of the cell with the guest at a site, less that with it at the reference, 12.2 Å from the fault's middle. A negative one means that the fault binds the guest. The record is for this charge alone, which needn't be the stable one.", "method": "r²SCAN, with plane waves and PAW, in a fixed periodic cell of 240 sites, in which the faults lie 24 Å apart and the guest 10.4 Å from its images. The learned potential PET-MAD, which knows no charge, relaxed 24 starts, with the guest or its neighbours pushed off each site. r²SCAN relaxed every atom, from each ideal site, shaken and without symmetry. The plane waves faded out smoothly about a cutoff of 540 eV, with Gaussian smearing of 0.01 eV, and energies are taken to zero width. The k-mesh was 2×2×1, shifted off Γ. The DFT code's search for lower electronic states ran on each final structure, and included magnetic ones. HSE06 and PBEsol repeated the main sites as single points on r²SCAN's structures, at 510 and 510 eV. The structures were scaled by 0.999 for PBEsol, which brings the pure host to that functional's own volume. There is no spin–orbit coupling, and no vibration or temperature. Neighbours are listed out to 2.40 Å, or to 1.22 times the nearest one's distance if that is more.", "known_errors": "No segregation energy has been checked against a measurement. Wider or longer cells moved ten guests' energies by 0.003 eV (3%) on average, and at most by 0.019. A search with about three times the starts, and harder shakes, changed one of 32 cases drawn at random by over 0.01 eV: an interstitial H, by 0.08. None of those guests had a lone pair.", "segregation_energy_on_the_site_nearest_the_fault's_middle_eV": {"r2SCAN": 0.063, "HSE06": 0.031, "PBEsol": 0.042}, "agreement": "The methods agree on the sign. They span 0.032, or 71% of their mean size.", "lowest_site_near_the_fault": {"height_ang": 2.52, "segregation_energy_eV": {"r2SCAN": -0.094, "HSE06": -0.105, "PBEsol": -0.091}}, "sites": [{"height_ang": 0.93, "segregation_energy_eV": {"r2SCAN": 0.063, "HSE06": 0.031, "PBEsol": 0.042}, "r2SCAN": {"without_the_guest": {"neighbours_ang": "1 O at 1.932, 1 O at 1.970, 1 O at 1.975, 1 O at 2.062", "bader_charge_e": 1.28}, "neighbours_ang": "1 O at 1.676, 1 O at 1.682, 1 O at 1.721, 1 O at 1.741", "move_off_the_site_ang": 0.11, "bader_charge_e": 1.76, "gap_on_a_mesh_that_misses_the_band_edges_eV": 2.08}}, {"height_ang": 2.52, "segregation_energy_eV": {"r2SCAN": -0.094, "HSE06": -0.105, "PBEsol": -0.091}, "r2SCAN": {"without_the_guest": {"neighbours_ang": "1 O at 1.936, 1 O at 1.971, 2 O at 1.976", "bader_charge_e": 1.3}, "neighbours_ang": "1 O at 1.672, 2 O at 1.700, 1 O at 1.717", "move_off_the_site_ang": 0.03, "bader_charge_e": 1.77, "gap_on_a_mesh_that_misses_the_band_edges_eV": 2.08}}, {"height_ang": 4.15, "segregation_energy_eV": {"r2SCAN": 0.002}, "r2SCAN": {"without_the_guest": {"neighbours_ang": "2 O at 1.970, 2 O at 1.975", "bader_charge_e": 1.29}, "neighbours_ang": "1 O at 1.695, 2 O at 1.703, 1 O at 1.709", "move_off_the_site_ang": 0.01, "bader_charge_e": 1.77, "gap_on_a_mesh_that_misses_the_band_edges_eV": 2.08}}, {"height_ang": -5.77, "segregation_energy_eV": {"r2SCAN": -0.004}, "r2SCAN": {"without_the_guest": {"neighbours_ang": "3 O at 1.970, 1 O at 1.979", "bader_charge_e": 1.29}, "neighbours_ang": "2 O at 1.700, 2 O at 1.705", "move_off_the_site_ang": 0.01, "bader_charge_e": 1.77, "gap_on_a_mesh_that_misses_the_band_edges_eV": 2.08}}, {"height_ang": 10.62, "segregation_energy_eV": {"r2SCAN": 0.0}, "r2SCAN": {"without_the_guest": {"neighbours_ang": "3 O at 1.971, 1 O at 1.979", "bader_charge_e": 1.29}, "neighbours_ang": "1 O at 1.698, 3 O at 1.704", "move_off_the_site_ang": 0.01, "bader_charge_e": 1.77, "gap_on_a_mesh_that_misses_the_band_edges_eV": 2.08}}, {"height_ang": 12.24, "role": "the reference", "stands_at_eV": 0.0, "r2SCAN": {"without_the_guest": {"neighbours_ang": "3 O at 1.971, 1 O at 1.979", "bader_charge_e": 1.29}, "neighbours_ang": "1 O at 1.698, 3 O at 1.704", "move_off_the_site_ang": 0.01, "bader_charge_e": 1.77, "gap_on_a_mesh_that_misses_the_band_edges_eV": 2.08}}], "relaxation_volume_at_the_reference_from_the_cell's_pressure_r2SCAN_ang3": -12.7, "clean_fault_r2SCAN": {"energy_mJ_per_m2": 522, "expansion_along_the_normal_ang": 0.215, "volume_for_each_site_ang3": 11.92}, "perfect_crystal_r2SCAN": {"space_group": "P6_3mc (186)", "unstrained_cell_to_which_the_indices_refer": {"a_ang": 3.236, "b_ang": 3.236, "c_ang": 5.212, "alpha": 90.0, "beta": 90.0, "gamma": 120.0}, "bulk_modulus_at_fixed_shape_and_sites_GPa": 150, "unstrained_gap_eV": 1.26}, "structures_r2SCAN": {"about": "The atoms are those nearest the guest, in Å from it, with z along the fault's normal.", "cell_ang": [[10.423, 0.0, 0.0], [0.0, 11.208, 0.0], [-2.606, 0.0, 24.482]], "at_a_height_of_0.93_ang": ["Be 0.000 0.000 0.000", "O -1.674 0.076 -0.006", "O 0.557 0.858 1.335", "O 0.583 -1.617 0.076", "O 0.576 0.249 -1.623", "Zn 0.017 -1.746 -1.830", "Zn -2.516 0.965 1.512", "Zn 0.008 0.057 3.099", "Zn -2.511 0.112 -1.820", "Zn 2.577 -1.752 0.028", "Zn 2.531 1.006 1.535", "Zn 0.001 -2.702 1.585", "Zn -2.542 -1.837 0.003", "Zn 2.552 0.167 -1.819", "Zn 0.010 2.771 1.494", "O -1.944 -1.866 -1.868", "O 3.311 0.160 -0.009", "Zn 0.013 1.026 -3.342"], "at_the_reference": ["Be 0.000 0.000 0.000", "O -1.698 -0.002 0.000", "O 0.556 0.809 1.392", "O 0.556 0.809 -1.392", "O 0.557 -1.612 0.000", "Zn -2.525 0.907 1.568", "Zn -2.525 0.907 -1.568", "Zn -2.523 -1.815 0.000", "Zn 2.547 0.909 1.572", "Zn 2.547 0.909 -1.573", "Zn 2.547 -1.821 0.000", "Zn 0.017 -0.007 -3.140", "Zn 0.017 -0.007 3.139", "Zn 0.017 2.730 -1.566", "Zn 0.017 2.730 1.565", "Zn 0.018 -2.733 -1.572", "Zn 0.018 -2.733 1.571", "O 3.284 -0.003 -0.001"]}, "run_times": ["r²SCAN relaxation of the perfect crystal, in the DFT code (4 atoms): 13 s on 8 vCPUs (AMD EPYC).", "a search of a boundary's structures on the learned potential PET-MAD (60 atoms): 88 s on 16 vCPUs (AMD EPYC).", "r²SCAN relaxation of a fault, with single points of it and of the perfect crystal, in the DFT code (60 atoms): 965 s on 16 vCPUs (Intel Xeon).", "a search of a guest's sites and forms on the learned potential PET-MAD (240 atoms): 94 s on 16 vCPUs (Intel Xeon).", "r²SCAN runs of the wide cell without a guest, in the DFT code, 2 runs (240 atoms): 36 to 194 s each on 16 vCPUs (AMD EPYC).", "r²SCAN relaxation and single point of a guest at one site, in the DFT code, 6 runs (240 atoms): 543 to 1,284 s each on 16 vCPUs (AMD EPYC, Intel Xeon).", "HSE06 single points on r²SCAN's structures, in the DFT code (240 atoms): 3,033 s on 32 vCPUs (AMD EPYC).", "PBEsol search for the perfect crystal's volume, in the DFT code (4 atoms): 4 s on 8 vCPUs (AMD EPYC).", "PBEsol single points on r²SCAN's structures, in the DFT code, 3 runs (240 atoms): 224 to 364 s each on 16 vCPUs (AMD EPYC 9755, Intel Xeon)."]}